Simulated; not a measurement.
{"reaction": "MoO2(acac)2 + SiH4 → Mo(SiH3O)(acac)2(OH)", "what": "[3+2] addition in the gas: the H–SiH3 bond of SiH4 splits between two oxo ligands, which reduces the Mo.", "abbreviations": {"acac": "acetylacetonate, C5H7O2"}, "about": "One reaction of two uncharged molecules in the gas. The first is a precursor for atomic layer or chemical vapour deposition, a fragment of one or the product of its earlier exchanges, and the other a co-reactant, etchant, by-product or radical that it may meet. Such reactions run where doses overlap, and are only analogues of those on a surface. The reaction was listed by rule, so the same pair may react faster in another way, and its molecules may never have been made. Each is taken as a monomer, though some, such as BH3 and many of Al's, dimerise. Formulas show which atoms are joined, and no multiple bonds.", "method": {"program": "PySCF 2.15.1, in Gaussian basis sets with density fitting. Elements beyond Kr have scalar-relativistic core potentials, and lighter ones no relativity.", "search": "The learned potential OrbMol-v2 searched each molecule's shapes, conformers and spins. It sought the path from random guesses with the bonds half made, and by drawing the free molecules together, and followed each saddle down on both sides. Isomers of one complex are taken to interconvert freely.", "structures": "The lowest few forms of each molecule and the lowest path's saddles were relaxed in ωB97X-D3(BJ), in def2-TZVP with def2-SVP on C and H. So were that path's intermediates, and the reactants' complex and the deepest one where the potential binds them by over 34 kJ/mol, in one whole spin. That functional also gave the harmonic vibrations (by finite differences), the dipoles, the Mayer bond orders and the Hirshfeld charges, whose free atoms are spherical, spin-restricted Hartree–Fock ones. A structure that is marked as repeated is ωB97X-V's instead, as are its vibrations.", "energies": "Single points on those structures in def2-TZVPD, with no counterpoise correction. ωB97M-V is the main method, and each molecule has the spin that is lowest in it. Open shells are unrestricted, and so is a singlet saddle, pair's complex or molecule with a partly filled d shell, where ωB97X-D3(BJ) finds that lower. Those states were tested for stability only in that functional, from which the others start. The d⁰ molecules of Cr, Ru and Os were tested too, unless a doubt says otherwise, but are taken as open shells only where all four functionals prefer that by 8 kJ/mol or more, since exact exchange favours it. Other singlet molecules are restricted and untested. r²SCAN has no exact exchange, and usually puts barriers too low. Spin–orbit coupling is left out, but for the levels of free O, OH and halogen atoms, which are from separate first-order PBE0 runs in our DFT code.", "thermal_terms": "Ideal gases at 1 bar, of rigid rotors with unscaled harmonic vibrations, each in one conformer. The entropy of modes under about 100 cm⁻¹ is damped by Grimme's formula. All the methods share these terms.", "rates": "Transition-state theory from the free reactants over each saddle, with Eckart's tunnelling. That is in series with their meeting, as hard spheres 5 Å across, and with the products' parting, by detailed balance with such a meeting (or for a single product, with its falling apart at kT/h). They're forward rates, in the limit of high pressure, with any complex in a steady state. An error of 10 kJ/mol changes one eightfold at 300 °C. The shared entropies' error can be tenfold too, and isn't in the spread."}, "known_errors": ["Against measurements on small molecules, ωB97M-V missed three of our five marks. Its reaction enthalpies are off by 7 kJ/mol on average (8%) in 27 cases with no transition metal, which passed, and by 20 (24%) in 14 with one, which missed. Its 16 rates of abstraction are off threefold on average, which passed. Its 12 other rates are off twentyfold, and their changes between like cases by 106%, which missed. The worst are its only two of transition metals: Ti(NMe2)4 with NH3 is ten million times too slow, for no known reason, and Fe(CO)4 with H2, which changes spin, 20,000 times too fast. Its 20 activation energies are off by 7 kJ/mol (42%), which missed. In that order CCSD(T), which lacks that Ti case, is off by 6%, 16%, elevenfold, eightfold and 21%. Four more cases have no calculated rate. Nearly all the rates are of silanes and germanes, and none is of Mo, W, Ru, Rh or Ir, nor of an exchange between centres, a silylation, an addition to an oxo or a transfer of O.", "In 47 random cases with a rate, most of them small, a separate search from other random starts gave one over ten times higher in 1 (2%), by 300,000 times, and over ten times lower in 2.", "DFT refines only the potential's lowest saddle for a stage, unless that fails. "], "molecules": {"MoO2(acac)2": {"spin": "singlet", "charges_e": ["Mo +0.93"], "dipole_D": 7.13, "symmetry_number": 2}, "SiH4": {"spin": "singlet", "reacting_bonds": ["H–Si 1.48 Å, order 0.96"], "dipole_D": 0.0, "symmetry_number": 12}, "Mo(SiH3O)(acac)2(OH)": {"spin": "triplet", "other_spins_over_it_kJ_mol": {"singlet, as one determinant that mixes spins (⟨S²⟩ is 0.97 in ωB97M-V), so the pure spin's gap can be twice this": {"ωB97M-V": 34.8, "PW6B95-D3(BJ)": 31.0, "PBE0-D3(BJ)": 34.5, "r²SCAN-D4": 36.8}}, "reacting_bonds": ["H–O 0.97 Å, order 0.94", "Si–O 1.64 Å, order 1.11"], "charges_e": ["Mo +0.78", "Si +0.35"], "dipole_D": 4.51, "symmetry_number": 1}}, "the_parted_bond_in_the_product": "H–Si 4.85 Å, order 0.00", "reaction_enthalpy_at_298_K_kJ_mol": {"ωB97M-V": -154.3, "PW6B95-D3(BJ)": -127.4, "PBE0-D3(BJ)": -131.9, "r²SCAN-D4": -93.7, "range": "60.6 kJ/mol, 48% of their mean size", "signs": "agree"}, "of_which_zero_point_kJ_mol": 14.0, "reaction_entropy_at_298_K_J_mol_K": -122.4, "ωB97M-V_reaction_free_energy_at_1_bar_kJ_mol": {"100 °C": -108.0, "200 °C": -94.8, "300 °C": -81.8, "400 °C": -68.9}, "paths": [{"whole_spin": "singlet", "tries": 184, "path": "The lowest that one search found. A lower one may exist.", "another_search": "Those tries were in two searches, and the other's path is 0.0 powers of ten slower at 300 °C in ωB97M-V.", "stages": [{"repeated": "So it was repeated in ωB97X-V, which gave any structure and vibrations here. ", "saddle_between": "the reactants' complex and the product, by descents in DFT", "imaginary_mode_cm-1": "1350i", "enthalpy_over_the_free_reactants_at_298_K_kJ_mol": {"ωB97M-V": 138.0, "PW6B95-D3(BJ)": 117.3, "PBE0-D3(BJ)": 108.3, "r²SCAN-D4": 103.0, "range": "35.0 kJ/mol, 30% of their mean size", "signs": "agree"}, "of_which_zero_point_kJ_mol": -1.2, "entropy_at_298_K_J_mol_K": -154.6, "parting": ["H–Si 1.76 Å, order 0.48"], "forming": ["H–O 1.28 Å, order 0.41", "Si–O 1.96 Å, order 0.60"], "other_bonds_between_the_two": ["Mo–Si 3.34 Å, order 0.25", "Mo–H 2.41 Å, order 0.13"], "charge_on_the_first_reactants_atoms_e": 0.07, "structure_Å": "Mo 0.00 0.00 0.00; C 1.13 -1.85 -3.95; H 0.32 -1.49 -4.61; H 1.41 -2.87 -4.25; H 1.98 -1.17 -4.07; C 0.65 -1.78 -2.52; O 0.43 -0.64 -2.06; C 0.43 -2.98 -1.79; H 0.63 -3.94 -2.27; C -0.13 -2.99 -0.52; C -0.45 -4.27 0.20; H 0.10 -4.29 1.15; H -1.53 -4.27 0.45; H -0.21 -5.15 -0.40; O -0.44 -1.92 0.15; C 2.44 3.14 -1.63; H 1.74 3.26 -2.47; H 2.19 3.91 -0.88; H 3.47 3.28 -1.98; C 2.24 1.78 -1.01; O 1.03 1.58 -0.57; C 3.27 0.87 -0.91; H 4.25 1.14 -1.30; C 3.13 -0.38 -0.24; C 4.33 -1.27 -0.04; H 4.07 -2.29 -0.37; H 4.56 -1.33 1.04; H 5.22 -0.92 -0.58; O 2.04 -0.78 0.24; O -1.57 0.67 -0.36; O -0.26 0.38 1.70; Si -1.82 1.21 2.52; H -2.03 1.04 0.78; H -2.02 0.03 3.42; H -3.18 1.88 2.54; H -0.96 2.25 3.15"}]}, {"whole_spin": "triplet", "tries": 276, "path": "None was found, which doesn't show that the reaction is slow."}], "rates": {"whole_spin": "singlet", "caution": "Some of these results are doubtful; see the notes after them.", "°C": [100, 200, 300, 400], "log10_rate_constant_cm3_per_molecule_and_s": {"ωB97M-V": [-33.2, -29.2, -26.6, -24.6], "PW6B95-D3(BJ)": [-30.3, -26.9, -24.7, -23.0], "PBE0-D3(BJ)": [-29.1, -26.0, -23.8, -22.3], "r²SCAN-D4": [-28.3, -25.4, -23.4, -21.9], "range": [4.9, 3.8, 3.2, 2.7]}, "ωB97M-V_log10_chance_per_collision": [-23.8, -19.9, -17.3, -15.4], "ωB97M-V_limited_at_300_°C_by": "a saddle", "ωB97M-V_tunnelling_factor_at_the_highest_saddle": [4.4, 2.3, 1.7, 1.5], "notes_on_the_results": {"caution": ["The triplet path has no rate, and may lie lower, so the real rate may be far higher than the one given."]}}, "doubts": ["A single product has to lose its energy in collisions, so at a reactor's low pressure the rate can be far lower, or the product may fall apart in another way.", "Some of these results are doubtful; see the notes after them."], "notes_on_the_results": {"doubts": ["The rate is the singlet path's, which the products in their lowest spins can reach only by a change of spin. That crossing wasn't calculated, and can make it far slower, unless they can first form in that spin at little cost.", "The triplet path has no rate, and may lie lower, so the real rate may be far higher than the one given."]}, "run_times": ["search over shapes, conformers and spins, with the learned potential OrbMol-v2, 2 runs (31 to 36 atoms): 189 to 244 s each on 16 vCPUs (AMD EPYC, Intel Xeon).", "ωB97X-D3(BJ) relaxations and vibrations, and single points in four functionals, in PySCF, 2 runs (31 to 36 atoms): 3,719 to 32,502 s each on 32 vCPUs (AMD EPYC).", "search over shapes, conformers and spins, with the learned potential OrbMol-v2 (5 atoms): 13 s on 4 vCPUs (Intel Xeon).", "ωB97X-D3(BJ) relaxations and vibrations, and single points in four functionals, in PySCF (5 atoms): 24 s on 4 vCPUs (AMD EPYC).", "search for a reaction's path, with the learned potential OrbMol-v2, 4 runs (36 atoms): 1,809 to 2,733 s each on 16 vCPUs (AMD EPYC, Intel Xeon).", "ωB97X-D3(BJ) saddle search and vibrations, and single points in four functionals, in PySCF, 2 runs (36 atoms): 7,106 to 19,464 s each on 32 vCPUs (AMD EPYC).", "ωB97X-V saddle search and vibrations, and single points in four functionals, in PySCF, 2 runs (36 atoms): 31,159 to 35,977 s each on 32 vCPUs (AMD EPYC, Intel Xeon)."]}